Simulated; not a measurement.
{"property": "local vibrational modes of a defect", "host": "zircon, ZrSiO₄", "formula": "ZrSiO4", "defect": "La on a site of Zr paired with P on a site of Si", "symbol": "La_Zr–P_Si", "charge": "-2", "space_group_of_the_host": "I4_1/amd", "series": ["Local modes of P on a site of Si paired with another defect, in zircon, ZrSiO₄", "Local modes of La_Zr–P_Si in zircon, ZrSiO₄, by charge", "Local modes of La_Zr–P_Si(-2) across hosts"], "method": "Every value is calculated by DFT, and not measured, in the plane-wave PAW program VASP 6.6.1, and is in the meta-GGA r²SCAN unless it's under another method's name. The cell has 96 sites, on the lattice of r²SCAN in our DFT code, with one mean-value k-point, a cutoff of 500 eV and the PAW files La_GW, O_GW_new, P_GW, Si and Zr_sv_GW. Its charge has a uniform background, and its forces no correction for that. Each run began with a rough one in PBEsol, from neutral atoms, whose mismatch in charge can set off a BRMIX warning there. The form and spin that it starts from were the lowest at this charge in HSE06, in a search of many sites, shapes and spins in our DFT code, on an earlier build, in which this charge is stable for some Fermi levels. That leaves out states whose carrier spreads into the host's bands. Such a search misses a lower form in about 4% of cases. r²SCAN relaxed that start, and moved the light atom (P#1) by ±0.02 Å along three axes. The other force constants began as the perfect supercell's in r²SCAN, with guessed springs for new bonds. Those that a local mode needs were then calculated, by further moves along it, until at least 95% of it lay along calculated moves. That analysis is by our own code. To compare methods, the screened hybrid HSE06 and the GGAs PBEsol and RPBE were each set to relax the defect in that cell, and to move one light atom there along its stiffest axis. All keep that one lattice. Each method's own would change its values. There is no dispersion term, spin–orbit coupling, temperature or zero-point expansion of the lattice.", "lab_check": "For modes of heavier atoms, r²SCAN passed a check against 45 measured lines in semiconductors, with none in an oxide. It found no mode for one. Its harmonic values of the rest were 2.0% off on average and 9% at worst, and its changes between defects in one host were 8% off, with the right sign in 269 of the 270 that were over 3%. HSE06 was about 2% off, and PBEsol and RPBE 3 to 4% too low. Over both H and heavier atoms, 45 isotope shifts were 4.6% off. Most of the measured lines were read in abstracts, reviews and tables, and no mode in a gap of the host's bands was among them.", "known_error": "In 95 defects in oxides, nitrides and other crystals with wide gaps, a cell of about twice this size changed local modes by 0.5% on average and 2.6% at most, but for one that relaxed otherwise. A 2×2×2 k-mesh changed those of about 120 defects by 0.2% on average and 3% at most. Harder PAW files at 950 eV changed 115 defects' modes by 0.5% on average and 7% at most. Moving every atom changed three defects' by at most 0.2%. A mode near a band's edge can count as local in one cell and not in another, and one can be missed if it's weakly localised, above all in a gap, or if it lies mostly on a displaced neighbour. Under 1,000 cm⁻¹ HSE06's values, which come from its forces, are now and then rough. ", "definitions": "A local mode here lies outside the perfect crystal's phonon bands (over 1% above their top, or in a gap and 2.5% clear of them), and has at least 30% of its kinetic energy on the light atoms and their neighbours. The defect's other atoms may have modes of their own, which are given apart, and only where they were calculated and lie over 2% above the bands. The point group is that of the atoms within about 3 Å of the defect, to 0.05 Å. Modes that it makes degenerate are given as one, at their mean, since the cell's shape and its k-points can split them, and can lower the point group too. Wavenumbers are harmonic unless they're called anharmonic, and are for each element's commonest isotope. Whether a mode shows in infrared absorption or Raman scattering isn't calculated. A light atom's force constants and own wavenumbers are with every other atom held, along its three principal axes, and aren't lines of a spectrum. Its quartiles are those of the wavenumbers among which its kinetic energy along that axis is shared once all atoms move. Inside the host's bands these are rough, since they rest mostly on the perfect crystal's force constants, and are no sharp lines. A small v is a vacancy.", "structure_in_r²SCAN": {"shape": "One P lies between the sites, with 3 O at 1.56 to 1.57 Å and 1 Si at 2.30 Å. One La lies on an 8-fold site of Zr, with 8 O at 2.29 to 2.47 Å. A 4-fold site of Si is empty, 1.13 Å from the P and 3.62 Å from the La. Those two atoms are 3.71 Å apart.", "point_group": "C1", "atoms_Å": {"P#1": "0.000 0.000 0.000", "O#2": "-0.900 1.107 -0.632", "O#3": "0.213 0.090 1.545", "O#4": "-0.878 -1.195 -0.522", "Si#5": "2.089 0.094 -0.968", "La#6": "-1.028 3.415 -1.009"}, "largest_force_left_eV/Å": 0.008}, "electrons_in_r²SCAN": {"net_spin_μB": 0, "least_gap_within_one_spin_at_the_k_point_eV": 3.5, "energies_of_other_net_spins_above_it_unrelaxed_eV": {"2 μB": 3.82}}, "top_of_the_host's_phonon_bands_in_r²SCAN": "1104 cm⁻¹, from the force constants of a perfect cell of 180 sites. Those lack the long-range field of the longest longitudinal optical waves, which may lie higher, or in a gap. Without that field a gap among the optical bands can also close, and a mode in it then isn't listed.", "local_modes": "In r²SCAN none was found about P#1, whose motion is shared among the host's own modes, or only weakly localised.", "light_atoms_in_r²SCAN": [{"atom": "P#1", "neighbours_Å": {"O#2": 1.561, "O#3": 1.562, "O#4": 1.572, "Si#5": 2.304}, "principal_axes": [{"axis": "-0.52 0.04 -0.85", "force_constant_eV/Å²": 62.9, "own_wavenumber_cm⁻¹": 743, "quartiles_cm⁻¹": [370, 620, 1020]}, {"axis": "-0.06 1.00 0.08", "force_constant_eV/Å²": 42.5, "own_wavenumber_cm⁻¹": 610, "quartiles_cm⁻¹": [260, 420, 920]}, {"axis": "0.85 0.09 -0.51", "force_constant_eV/Å²": 38.2, "own_wavenumber_cm⁻¹": 579, "quartiles_cm⁻¹": [260, 470, 670]}]}], "own_wavenumber_of_P#1_along_its_stiffest_axis": {"by_method_cm⁻¹": {"r²SCAN": 743, "HSE06": 752, "PBEsol": 719, "RPBE": 720}, "methods'_range_as_%_of_their_mean": 4.5}, "bonds_by_method_Å": {"mean from P#1 to O#2, O#3 and O#4": {"r²SCAN": 1.565, "HSE06": 1.564, "PBEsol": 1.578, "RPBE": 1.58}}, "host_crystal": {"primitive_cell_Å": ["3.3114 3.3114 2.9940", "-3.3114 -3.3114 2.9940", "3.3114 -3.3114 -2.9940"], "supercell_matrices": {"96 sites": [[2, 0, 0], [0, 2, 0], [0, 0, 2]]}}, "run_times": ["r²SCAN relaxation, force constants and local modes, in VASP, in the small cell (96 atoms): 5,293 s on 16 vCPUs (Intel Xeon).", "HSE06 relaxation and displacements, in VASP, in the small cell (96 atoms): 5,162 s on 32 vCPUs (Intel Xeon).", "PBEsol relaxation and displacements, in VASP, in the small cell (96 atoms): 1,104 s on 16 vCPUs (AMD EPYC).", "RPBE relaxation and displacements, in VASP, in the small cell (96 atoms): 1,039 s on 16 vCPUs (Intel Xeon).", "r²SCAN single point at another spin, in VASP, in the small cell (96 atoms): 517 s on 16 vCPUs (Intel Xeon)."]}